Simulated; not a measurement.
{"material": "amorphous As₄₅Ge₁₄S₂₃.₄Te₁₇.₆", "family": "chalcogenide glasses", "design": {"Ge": 14, "As": 45, "Sb": 0, "Si": 0, "Ga": 0, "chalcogens": {"S": 57, "Te": 43}}, "nominal_atomic_percent": {"As": 45, "Ge": 14, "S": 23.37, "Te": 17.63}, "method": "One small cell of this glass, which a learned potential quenched from the melt. r²SCAN-D3 in the DFT code relaxed the atoms without spin, in a cell whose volume the potential had set, and HSE06 was run on the result. A gap lies between a cell's highest filled and lowest empty levels at Γ. The gap without tail states leaves about four orbitals per hundred atoms out of each band. The formation energy is from the elements' crystals, with no correction. The quench is many orders of magnitude faster than any real melt's, and the glass has no hydrogen or pores, so a deposited film may be denser or lighter. This composition may crystallise or unmix when it is really melted. In tests r²SCAN-D3 lowered the potential's resting cells by 20 to 75 meV/atom, so the potential's structures are approximate.", "check_against_measurements": "None of these values has been checked against measurements.", "atoms_in_the_cell": {"As": 36, "Ge": 11, "S": 19, "Te": 14}, "shows_crystalline_order": false, "formation_energy_ev_per_atom": 0.009, "r2scan_gap_ev": 0.606, "r2scan_gap_without_tail_states_ev": 1.422, "hse06_gap_ev": 0.88, "hse06_gap_without_tail_states_ev": 1.834, "relaxation": {"converged": true, "steps": 20, "energy_change_ev": -2.515, "largest_force_left_ev_per_angstrom": 0.051}, "structure_from_the_learned_potential": {"cubic_cell_side_angstrom": 13.231, "positions_angstrom": {"As": [[7.923, 6.911, 5.264], [9.354, 6.814, 3.216], [1.01, 11.396, 1.148], [10.929, 8.737, 3.532], [7.61, 0.949, 2.63], [8.048, 5.57, 11.981], [12.455, 5.28, 4.126], [4.277, 2.612, 2.31], [0.768, 10.007, 7.932], [9.399, 12.898, 10.873], [3.492, 10.36, 3.234], [9.585, 5.984, 6.872], [9.135, 7.819, 8.54], [0.706, 8.03, 5.252], [13.015, 7.445, 3.038], [11.662, 2.435, 12.722], [7.071, 9.931, 3.781], [12.105, 0.456, 8.105], [5.296, 9.112, 8.322], [4.31, 7.112, 3.304], [3.76, 3.58, 7.396], [9.668, 11.018, 12.536], [4.958, 9.06, 4.744], [12.081, 10.677, 11.517], [11.557, 8.436, 5.909], [8.675, 2.394, 9.029], [1.804, 5.122, 7.199], [7.096, 0.183, 11.792], [8.526, 0.13, 4.805], [12.543, 12.628, 13.033], [7.92, 3.294, 3.464], [7.7, 8.232, 1.973], [2.853, 12.816, 13.054], [5.233, 0.411, 3.091], [4.571, 11.395, 9.052], [5.604, 8.165, 10.568]], "Ge": [[9.248, 3.619, 11.084], [3.01, 6.976, 10.885], [6.674, 3.22, 5.618], [1.501, 10.275, 4.689], [7.955, 4.212, 7.496], [7.455, 6.67, 9.906], [1.277, 3.948, 1.965], [0.659, 4.999, 10.912], [0.75, 11.361, 9.977], [6.621, 11.483, 10.377], [3.292, 3.922, 12.54]], "S": [[1.53, 2.923, 11.68], [11.536, 3.794, 10.914], [6.823, 9.669, 11.71], [6.327, 5.295, 8.57], [9.415, 2.35, 12.953], [10.651, 12.194, 0.957], [0.544, 0.325, 9.577], [4.248, 5.022, 10.871], [0.43, 4.3, 8.693], [4.695, 4.324, 5.472], [6.064, 6.66, 1.931], [2.546, 5.405, 0.83], [4.934, 2.629, 0.149], [3.113, 8.526, 1.969], [8.55, 11.639, 9.191], [1.376, 4.583, 4.119], [2.135, 1.868, 2.0], [2.174, 11.209, 6.637], [8.178, 9.138, 5.609]], "Te": [[0.017, 1.627, 6.036], [3.069, 7.49, 8.179], [3.059, 10.812, 11.214], [11.222, 7.481, 10.081], [12.992, 11.787, 3.563], [2.766, 1.303, 6.49], [5.073, 12.004, 0.987], [6.343, 0.673, 6.225], [10.042, 7.158, 12.557], [0.164, 9.169, 13.174], [11.953, 4.207, 1.602], [11.683, 10.919, 7.041], [9.933, 2.38, 4.934], [6.318, 1.948, 10.052]]}}, "structure_relaxed_by_dft": {"cubic_cell_side_angstrom": 13.231, "positions_angstrom": {"As": [[8.085, 6.874, 5.297], [9.314, 6.67, 3.174], [1.042, 10.98, 1.035], [11.123, 8.357, 3.453], [7.427, 0.655, 2.891], [8.084, 5.738, 11.851], [13.033, 4.879, 4.915], [4.148, 2.549, 2.141], [0.483, 9.976, 7.963], [9.518, 12.946, 10.916], [3.618, 10.322, 3.45], [9.835, 6.025, 6.85], [9.378, 7.91, 8.427], [0.715, 8.132, 5.333], [13.145, 6.921, 3.362], [11.693, 2.437, 12.773], [6.891, 9.665, 3.906], [12.07, 0.429, 7.946], [5.243, 9.554, 8.372], [4.118, 7.02, 3.11], [3.341, 3.689, 7.024], [9.454, 11.496, 12.982], [4.848, 8.654, 4.845], [11.918, 10.706, 11.546], [11.559, 8.425, 5.855], [8.798, 2.575, 9.018], [1.28, 5.223, 7.01], [7.433, 0.454, 12.015], [7.881, 12.946, 5.159], [12.82, 12.532, 12.985], [7.959, 2.953, 3.69], [7.595, 8.077, 2.055], [2.703, 12.488, 13.002], [4.972, 0.311, 2.888], [4.563, 11.772, 9.264], [5.825, 8.436, 10.5]], "Ge": [[9.487, 3.929, 10.968], [3.516, 7.337, 11.26], [6.619, 3.267, 5.773], [1.484, 10.383, 4.724], [8.005, 4.404, 7.52], [7.561, 6.85, 9.747], [1.155, 3.743, 1.935], [0.793, 4.652, 10.277], [0.529, 11.425, 9.972], [6.64, 11.814, 10.611], [3.23, 3.969, 12.38]], "S": [[1.683, 2.752, 11.361], [11.773, 4.269, 11.374], [6.77, 9.912, 11.875], [6.319, 5.651, 8.349], [9.429, 2.626, 12.821], [10.815, 12.821, 0.907], [0.58, 0.351, 9.295], [4.248, 5.177, 10.846], [0.156, 3.715, 8.231], [4.727, 4.442, 5.38], [6.044, 6.411, 2.162], [2.215, 5.278, 0.66], [4.879, 2.699, 0.014], [3.274, 8.747, 1.842], [8.472, 11.723, 9.298], [1.763, 4.339, 3.984], [2.066, 1.71, 1.765], [2.072, 11.133, 6.783], [8.299, 9.124, 5.569]], "Te": [[0.013, 1.189, 5.585], [3.155, 7.961, 8.565], [2.978, 10.677, 11.068], [11.366, 7.361, 10.031], [13.194, 12.291, 3.701], [2.819, 1.237, 6.127], [5.148, 12.034, 0.739], [6.051, 0.862, 6.661], [9.961, 7.445, 12.403], [0.277, 8.942, 12.714], [11.837, 3.626, 1.894], [11.481, 11.024, 7.074], [9.677, 1.647, 5.217], [6.568, 2.402, 10.295]]}}, "run_times": ["a learned potential's quench at 0.5 K/ps in LAMMPS, 4 melts to a run, 4 runs (399 to 401 atoms): 7,708 to 8,083 s each on 4 vCPUs (AMD EPYC).", "a learned potential's quench of 6 small cells in LAMMPS (80 atoms): 286 s on 4 vCPUs (AMD EPYC).", "r²SCAN-D3 relaxation, 6 runs (79 to 81 atoms): 65 to 257 s each on 16 vCPUs (AMD EPYC, Intel Xeon).", "r²SCAN-D3 single point, 6 runs (79 to 81 atoms): 8 to 16 s each on 16 vCPUs (AMD EPYC, Intel Xeon).", "HSE06 single point, 6 runs (79 to 81 atoms): 23 to 39 s each on 16 vCPUs (AMD EPYC)."]}